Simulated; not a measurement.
{"material": "amorphous Ge₂₂Se₇₈", "family": "chalcogenide glasses", "design": {"Ge": 22, "As": 0, "Sb": 0, "Si": 0, "Ga": 0, "chalcogens": {"Se": 100}}, "nominal_atomic_percent": {"Ge": 22, "Se": 78.0}, "method": "One small cell of this glass, which a learned potential quenched from the melt. r²SCAN-D3 in the DFT code relaxed the atoms without spin, in a cell whose volume the potential had set, and HSE06 was run on the result. A gap lies between a cell's highest filled and lowest empty levels at Γ. The gap without tail states leaves about four orbitals per hundred atoms out of each band. The formation energy is from the elements' crystals, with no correction. The quench is many orders of magnitude faster than any real melt's, and the glass has no hydrogen or pores, so a deposited film may be denser or lighter. This composition may crystallise or unmix when it is really melted. In tests r²SCAN-D3 lowered the potential's resting cells by 20 to 75 meV/atom, so the potential's structures are approximate.", "check_against_measurements": "None of these values has been checked against measurements.", "atoms_in_the_cell": {"Ge": 18, "Se": 63}, "shows_crystalline_order": false, "formation_energy_ev_per_atom": -0.112, "r2scan_gap_ev": 1.442, "r2scan_gap_without_tail_states_ev": 1.82, "hse06_gap_ev": 2.066, "hse06_gap_without_tail_states_ev": 2.436, "relaxation": {"converged": true, "steps": 23, "energy_change_ev": -2.844, "largest_force_left_ev_per_angstrom": 0.041}, "structure_from_the_learned_potential": {"cubic_cell_side_angstrom": 13.84, "positions_angstrom": {"Ge": [[8.588, 4.227, 11.422], [2.543, 8.159, 4.187], [12.147, 13.471, 10.112], [3.644, 8.609, 12.034], [9.099, 5.63, 0.97], [5.583, 2.056, 11.331], [12.184, 4.589, 1.92], [5.105, 5.123, 12.529], [10.357, 6.819, 9.206], [3.298, 5.19, 6.022], [13.725, 12.582, 3.571], [6.947, 5.254, 5.832], [8.108, 2.465, 5.091], [2.49, 11.416, 2.503], [0.294, 2.296, 2.779], [6.461, 10.649, 12.209], [10.318, 11.157, 8.376], [8.978, 8.149, 6.744]], "Se": [[7.72, 0.254, 5.886], [1.439, 6.244, 7.105], [3.008, 11.809, 8.303], [7.422, 8.841, 1.463], [0.027, 4.526, 3.591], [8.849, 12.827, 0.127], [12.502, 2.377, 1.062], [4.407, 12.753, 2.046], [4.912, 8.278, 10.033], [12.596, 6.114, 0.129], [6.929, 6.532, 1.486], [9.782, 1.759, 3.551], [6.164, 10.255, 9.891], [2.904, 9.13, 2.038], [7.22, 12.896, 12.296], [7.688, 2.331, 10.266], [8.087, 7.333, 8.791], [9.562, 13.404, 4.453], [0.216, 8.101, 4.828], [3.62, 6.723, 13.474], [0.648, 7.055, 10.565], [12.528, 10.895, 7.503], [10.634, 4.696, 10.214], [1.753, 11.72, 4.731], [5.19, 5.603, 7.42], [2.425, 6.207, 9.27], [8.15, 9.205, 13.101], [8.758, 3.986, 6.771], [3.67, 0.748, 3.361], [2.296, 9.72, 7.485], [10.063, 13.451, 8.969], [9.898, 10.11, 10.499], [10.366, 0.502, 12.999], [11.135, 7.152, 6.959], [11.867, 11.101, 3.868], [4.612, 0.09, 10.373], [7.666, 7.356, 4.925], [12.972, 9.175, 3.015], [12.125, 12.909, 12.427], [3.905, 9.227, 5.874], [2.249, 2.462, 8.11], [6.36, 3.7, 4.098], [4.913, 12.337, 7.04], [5.584, 3.859, 0.663], [8.837, 10.54, 6.612], [4.366, 10.526, 13.253], [0.015, 1.754, 7.821], [9.226, 3.567, 13.622], [2.48, 2.064, 1.818], [2.876, 2.829, 5.864], [4.045, 3.787, 10.9], [11.562, 8.441, 10.506], [5.893, 0.17, 8.398], [5.701, 1.654, 13.678], [10.518, 7.25, 13.787], [13.429, 0.874, 4.549], [13.023, 1.844, 10.01], [3.551, 6.024, 3.821], [7.074, 6.051, 11.548], [13.698, 11.856, 9.295], [10.141, 5.084, 3.03], [0.641, 12.389, 1.327], [1.396, 9.133, 11.391]]}}, "structure_relaxed_by_dft": {"cubic_cell_side_angstrom": 13.84, "positions_angstrom": {"Ge": [[8.707, 4.272, 11.278], [2.608, 8.401, 4.549], [12.045, 13.421, 9.871], [3.665, 8.563, 12.139], [9.341, 5.695, 0.881], [5.921, 1.972, 11.385], [12.349, 4.498, 2.1], [5.28, 5.062, 12.465], [10.194, 6.888, 8.94], [3.169, 5.231, 6.344], [13.69, 12.323, 3.456], [6.706, 5.323, 5.846], [7.817, 2.578, 4.821], [2.619, 11.361, 2.599], [0.323, 2.108, 2.933], [6.481, 10.723, 12.05], [10.439, 11.203, 7.808], [8.778, 8.21, 6.526]], "Se": [[7.612, 0.372, 5.67], [1.301, 6.202, 7.477], [2.722, 12.544, 7.974], [7.982, 8.925, 1.018], [13.703, 4.19, 4.02], [9.002, 12.497, 0.426], [12.985, 2.548, 0.908], [4.57, 12.688, 2.267], [4.99, 8.215, 10.226], [12.758, 6.112, 0.39], [7.199, 6.689, 1.18], [9.243, 1.877, 3.035], [5.75, 10.413, 9.783], [3.129, 9.06, 2.32], [7.298, 12.919, 12.646], [7.939, 2.296, 10.193], [7.926, 7.456, 8.596], [8.222, 13.544, 3.45], [0.303, 8.171, 5.208], [3.722, 6.562, 13.43], [0.594, 6.958, 11.106], [12.696, 10.976, 7.13], [10.616, 4.756, 9.883], [1.718, 11.66, 4.743], [5.147, 5.476, 7.645], [1.981, 5.749, 9.75], [8.264, 9.247, 12.567], [8.608, 4.041, 6.494], [3.952, 0.712, 3.534], [2.639, 10.065, 7.92], [10.177, 13.519, 8.4], [9.922, 10.287, 9.943], [10.767, 0.003, 13.578], [10.917, 7.172, 6.674], [11.865, 10.82, 3.8], [4.978, 13.746, 10.627], [7.287, 7.443, 4.859], [12.986, 8.815, 3.277], [12.042, 12.522, 12.11], [4.049, 9.378, 6.244], [1.914, 2.386, 8.173], [5.901, 3.867, 4.155], [4.668, 13.2, 7.011], [5.774, 3.93, 0.648], [8.849, 10.573, 6.14], [4.491, 10.441, 13.322], [13.349, 2.767, 8.214], [9.539, 3.713, 13.427], [2.598, 2.05, 2.168], [2.605, 2.883, 6.033], [4.225, 3.553, 10.993], [11.351, 8.496, 10.274], [6.353, 13.278, 8.811], [6.183, 1.685, 13.739], [10.866, 7.503, 0.536], [13.017, 0.576, 4.321], [12.973, 1.762, 10.261], [3.423, 6.158, 4.186], [7.153, 6.044, 11.331], [13.555, 11.664, 9.215], [10.152, 4.814, 2.955], [0.788, 12.179, 1.286], [1.42, 9.134, 11.596]]}}, "run_times": ["a learned potential's quench at 0.5 K/ps in LAMMPS, 4 melts to a run, 4 runs (400 atoms): 4,213 to 5,123 s each on 4 vCPUs (AMD EPYC, Intel Xeon).", "a learned potential's quench of 6 small cells in LAMMPS (81 atoms): 187 s on 4 vCPUs (AMD EPYC).", "r²SCAN-D3 relaxation, 6 runs (79 to 81 atoms): 133 to 459 s each on 16 vCPUs (AMD EPYC, Intel Xeon).", "r²SCAN-D3 single point, 6 runs (79 to 81 atoms): 9 to 28 s each on 16 vCPUs (AMD EPYC, Intel Xeon).", "HSE06 single point, 6 runs (79 to 81 atoms): 31 to 62 s each on 16 vCPUs (AMD EPYC, Intel Xeon)."]}